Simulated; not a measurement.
{"series": "Adsorption of the radicals CH3, NH2, OH and F on 4H-SiC(000-1), with one H on each top C atom", "what_changes": "the element", "about": "These values are gathered from the members' own records, and the series may have further members that aren't given here. A pair of members is compared in the methods that have both. The methods disagree on it if two put it in opposite orders, each by more than any stated margin, and it's otherwise too close to tell if one is within that margin. Signs are counted likewise. A percentage is null where the mean size is within the margin. Agreement between methods doesn't show that they're right.", "quantities": [{"quantity": "adsorption energy, in eV", "methods_and_checks": ["Plane-wave PAW DFT, with one adsorbate in a periodic slab's cell. A learned potential proposed the poses, r²SCAN+rVV10 relaxed the best, and the other functionals took its lowest structure, which they relaxed again on metals and left as it was elsewhere, so another form may be lower in them. Each value is for the lowest structure found in which the adsorbate stays whole, counted from the clean slab and the free adsorbate, and is negative for binding. A member that reacted in every start, or in effect in its lowest structure, is missing. Reactions weren't searched for and no barrier was calculated, so a member with no remark on a lower product may be only metastable too. Members can also differ in their cell, as each one's coverage shows, and unlike surfaces in their slab's thickness and in how fully they're ended."], "members": [{"member": "NH2", "note": "1.0 per nm²; N bonded to the surface's Si at 1.76 Å, with 1 Si–C bond of the slab opened; the search also met a lower product of a reaction, at -0.64 eV in r²SCAN+rVV10; its class is unchecked against measurements", "r²SCAN+rVV10": -0.52, "rev-vdW-DF2": -0.54, "RPBE-D3": -0.48, "HSE06-D3": -0.35, "ωB97M-V": -0.4}, {"member": "OH", "note": "1.0 per nm²; O bonded to the surface's Si at 1.69 Å, with 1 Si–C bond of the slab opened; its class is unchecked against measurements", "r²SCAN+rVV10": -1.56, "rev-vdW-DF2": -1.57, "RPBE-D3": -1.45, "HSE06-D3": -1.28, "ωB97M-V": -1.35}, {"member": "F", "note": "1.0 per nm²; F bonded to the surface's Si at 1.64 Å, with 1 Si–C bond of the slab opened; its class is unchecked against measurements", "r²SCAN+rVV10": -2.95, "rev-vdW-DF2": -2.99, "RPBE-D3": -2.8, "HSE06-D3": -2.56, "ωB97M-V": -2.65}], "agreement": {"margin": 0.05, "all methods": {"on_each_member's_sign": {"agree": 3, "disagree": 0}, "on_each_pair's_order": {"agree": 3, "disagree": 0}}, "rev-vdW-DF2 against r²SCAN+rVV10": {"on_each_member's_sign": {"agree": 3, "disagree": 0}, "on_each_pair's_order": {"agree": 3, "disagree": 0}, "mean_difference": -0.0233, "mean_absolute_difference_as_percent_of_the_mean_size": 1.4, "mean_absolute_difference_in_changes_between_members_as_percent_of_their_mean_size": 1.2}, "RPBE-D3 against r²SCAN+rVV10": {"on_each_member's_sign": {"agree": 3, "disagree": 0}, "on_each_pair's_order": {"agree": 3, "disagree": 0}, "mean_difference": 0.1, "mean_absolute_difference_as_percent_of_the_mean_size": 6.0, "mean_absolute_difference_in_changes_between_members_as_percent_of_their_mean_size": 4.5}, "HSE06-D3 against r²SCAN+rVV10": {"on_each_member's_sign": {"agree": 3, "disagree": 0}, "on_each_pair's_order": {"agree": 3, "disagree": 0}, "mean_difference": 0.28, "mean_absolute_difference_as_percent_of_the_mean_size": 16.7, "mean_absolute_difference_in_changes_between_members_as_percent_of_their_mean_size": 9.1}, "ωB97M-V against r²SCAN+rVV10": {"on_each_member's_sign": {"agree": 3, "disagree": 0}, "on_each_pair's_order": {"agree": 3, "disagree": 0}, "mean_difference": 0.21, "mean_absolute_difference_as_percent_of_the_mean_size": 12.5, "mean_absolute_difference_in_changes_between_members_as_percent_of_their_mean_size": 7.4}}}]}